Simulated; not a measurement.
{"formula": "Cr2ZrO8", "space_group": "P-3m1", "property": "band gap", "method": {"name": "HSE06, without phonons or spin–orbit coupling, but for the values that name the coupling", "program": "dft", "known_error": "We have no test on chromates, and in our tests on 35 oxides of other early transition metals with wide gaps, HSE06 lay 1.0 eV above the measured edge of absorption on average."}, "notes": ["The chromate ion also absorbs light below this gap, by an excitation within the ion, so the gap is no edge of absorption.", "HSE06's band edges were sought on its k-mesh, at points where the ground state's bands lie at or near their edges, and where its own levels pointed to a narrower gap. So a place that symmetry doesn't fix is usually taken from those bands, and is only rough.", "Coordinates of k are in the reciprocal axes of the conventional cell."], "values": {"band_gap_eV": 3.33, "gap_type": "indirect", "valence_top_at": "near k = (0, 0.27, 0.16)", "conduction_bottom_at": "A", "least_direct_gap_eV": 3.43, "least_direct_gap_at": "A", "band_gap_with_spin_orbit_eV": 3.31}, "structure": {"cell": {"a": 5.708, "c": 5.334}, "sites": [["Cr", "2d", "1/3", "2/3", 0.3172], ["Zr", "1a", 0, 0, 0], ["O", "2d", "1/3", "2/3", 0.6112], ["O", "6i", 0.1739, 0.8261, 0.2183]], "relaxed_in": "r²SCAN+rVV10", "starting_structure": "a guess, made by putting other elements into another crystal's structure, and relaxing or resizing it with learned potentials"}, "ground_state": {"method": "r²SCAN+rVV10", "program": "dft", "energy_above_hull_meV_per_atom": 0, "band_gap_eV": 2.29, "magnetic_order": "none"}, "notes_on_the_results": {"notes": ["The gap with spin–orbit coupling is HSE06's, less the 0.02 eV that the coupling takes from the gap in r²SCAN on this structure."]}, "run_times": {"this_property": ["HSE06 single point with band energies (11 atoms, 80 k-points, bands at 5 k-points): 21 s on 16 vCPUs (AMD EPYC).", "r²SCAN single point, 2 runs (11 atoms): 5 s (80 k-points) and 6 s (336 k-points) on 4 vCPUs (AMD EPYC).", "r²SCAN single point with band energies, 3 runs (11 atoms, 80 k-points): from 5 s (bands at 14 k-points) to 9 s (bands at 76 k-points) on 4 vCPUs (AMD EPYC), summing to 19 s.", "r²SCAN+SOC single point with band energies (11 atoms, 80 k-points, with a search for the band edges over many further k-points): 7 s on 16 vCPUs (AMD EPYC).", "Together these used 9.5 vCPU-minutes.", "Of these, the runs added for a study of the band edges with spin–orbit coupling (methods run: r²SCAN, r²SCAN+SOC) used 3.9 vCPU-minutes.", "A calculation may also rest on runs that weren't added for it."]}}